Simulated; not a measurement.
{"formula": "LaMn6Al6", "space_group": "Imm2", "property": "plasma frequency and Fermi velocity", "method": {"name": "r²SCAN", "program": "The DFT code and BoltzTraP2 26.3.1", "known_error": "In our tests on 28 metals, its plasma frequencies missed the measured ones by 13% in the median and were mostly too high, most of all in the magnets Fe and FeSn, at 1.7 and 2.6 times the measured."}, "notes": ["BoltzTraP2 interpolated the bands from 1560 irreducible k-points. The sums over the Fermi surface are at 300 K, without spin–orbit coupling. The plasma frequency is Drude's, unscreened. All electrons are taken to have one mean free path λ, which isn't calculated. Correlations that make electrons heavier are left out.", "These are the figures of the magnetic order that is given, and can change much with that order.", "The remaining notes are on the crystal's structure and ground state.", "r²SCAN can give a metal moments that are too large, or that the real one lacks, and can choose the wrong order.", "r²SCAN's large moments on Mn made several metals' volumes over 5% too large in our tests."], "values": {"plasma_frequency_eV": 1.64, "rms_fermi_velocity_1e5_m_per_s": 1.79, "resistivity_times_mean_free_path_1e-16_ohm_m2": 36.8, "lowest_plasma_frequency_eV": 1.59, "highest_plasma_frequency_eV": 1.7, "resistivity_times_mean_free_path_along_best_axis_1e-16_ohm_m2": 33.7, "resistivity_times_mean_free_path_along_worst_axis_1e-16_ohm_m2": 41.9}, "structure": {"cell": {"a": 8.929, "b": 9.143, "c": 5.202}, "sites": [["La", "2a", 0, 0, 0], ["Mn", "4c", 0.2357, 0, 0.4931], ["Mn", "8e", 0.2485, 0.2547, 0.7626], ["Al", "4c", 0.3476, 0, 0.971], ["Al", "4d", 0, 0.2076, 0.5121], ["Al", "4d", 0, 0.3542, 0.031]], "relaxed_in": "r²SCAN", "starting_structure": "a guess, made by putting other elements into a known structure and scaling its cell"}, "ground_state": {"method": "r²SCAN", "program": "dft", "energy_above_hull_meV_per_atom": 53, "magnetic_order": "antiferromagnetic"}, "notes_on_the_results": {"notes": ["The plasma frequency is 1.70 eV along a, 1.62 along b and 1.59 along c, with a root mean square of 1.64. On their own k-mesh, these sums have 0.53 states per eV and atom at the Fermi level.", "The resistivity times λ is 33.7 × 10⁻¹⁶ Ω m² along a, 35.9 along b and 41.9 along c, with a harmonic mean of 36.8.", "The remaining notes are on the crystal's structure and ground state.", "The crystal's relaxation began in space group Immm with 13 atoms in the primitive cell, and didn't keep that symmetry."]}, "run_times": {"this_property": ["r²SCAN single point with band energies, 14 runs (26 atoms, 224 k-points, spin-polarised): from 85 s (bands at 40 k-points) to 4.8 min (bands at 320 k-points) on 16 vCPUs (AMD EPYC), summing to 41 min.", "BoltzTraP2, band interpolation and Boltzmann transport, 5 runs (26 atoms): from 3 s (20 bands, 40 irreducible k-points) to 18 s (22 bands, 1,560 irreducible k-points) on 4 vCPUs (AMD EPYC), summing to 32 s.", "Together these used 11 vCPU-hours."]}}